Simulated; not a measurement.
{"formula": "SrS2O7", "space_group": "P-1", "property": "phonon spectrum", "method": {"name": "harmonic phonons by finite displacements in r²SCAN", "program": "The DFT code for the forces and phonopy 4.13 for the interpolation, with our own scripts for the force constants and sums", "known_error": "In our tests of r²SCAN on insulators without moments, the highest optical frequency at Γ, without any longitudinal shift, was typically 1.3% from the measured one (91 crystals) and the entropy at 298 K 1.2% (62), with nine in ten within about 6 and 4%, but one soft polar mode was 30% too low."}, "notes": ["The force constants are from frozen waves at 8 distinct wavevectors, on a superlattice that is at least 11 Å across. 3 further waves were calculated apart, and the interpolation doesn't use them.", "The LO–TO splitting is from Born charges and ε∞ found by perturbation theory with r²SCAN.", "The optical frequencies at Γ are without the shift of the longitudinal modes.", "The sums over the modes are given whether or not the crystal survives to each temperature, and leave out anharmonicity and thermal expansion.", "An instability between the calculated wavevectors could be missed, as could a weak one to a uniform strain.", "The Debye temperature is that of a Debye spectrum with the same mean frequency, and can lie far from the usual one, which rests on the sound waves.", "Wavevectors q are in the reciprocal axes of the conventional cell.", "The remaining notes are on the crystal's structure and ground state.", "The gap in r²SCAN is typically 20 to 30% too narrow, by our tests."], "caution": "Some of these results are doubtful; see the notes after them.", "structure": {"cell": {"a": 5.542, "b": 7.751, "c": 9.45, "alpha": 93.94, "beta": 97.18, "gamma": 109.27}, "sites": [["Sr", "1a", 0, 0, 0], ["Sr", "1h", 0.5, 0.5, 0.5], ["S", "2i", 0.0018, 0.6485, 0.2661], ["S", "2i", 0.3262, 0.7289, 0.8148], ["O", "2i", 0.0764, 0.7949, 0.1769], ["O", "2i", 0.1439, 0.3187, 0.6245], ["O", "2i", 0.122, 0.8065, 0.8165], ["O", "2i", 0.2072, 0.5814, 0.3176], ["O", "2i", 0.2034, 0.5169, 0.8519], ["O", "2i", 0.407, 0.7169, 0.6756], ["O", "2i", 0.4637, 0.1958, 0.0665]], "relaxed_in": "r²SCAN", "starting_structure": "a guess, made by putting other elements into another crystal's structure, and relaxing or resizing it with learned potentials"}, "values": {"has_imaginary_modes": null, "highest_frequency_cm-1": 1348, "optical_frequencies_at_gamma_cm-1": [31, 35, 45, 50, 62, 65, 68, 99, 105, 120, 132, 135, 142, 153, 157, 168, 168, 187, 200, 216, 220, 312, 313, 325, 327, 336, 337, 448, 449, 500, 505, 549, 550, 556, 557, 561, 566, 588, 589, 649, 651, 739, 741, 749, 751, 1063, 1065, 1118, 1127, 1252, 1254, 1263, 1265, 1265, 1269, 1285, 1343], "highest_longitudinal_frequency_at_gamma_cm-1": 1348, "frequencies_at_zone_boundary_cm-1": {"q = (0, 1/2, 1/2)": [11, 15, 22, 32, 40, 48, 57, 60, 68, 73, 99, 110, 117, 130, 134, 144, 149, 153, 168, 176, 188, 202, 213, 224, 311, 314, 325, 325, 336, 339, 448, 449, 500, 505, 548, 549, 555, 557, 584, 590, 590, 591, 650, 651, 738, 749, 759, 784, 1064, 1070, 1121, 1127, 1251, 1253, 1264, 1264, 1271, 1290, 1303, 1338], "q = (1/2, 0, 1/2)": [16, 28, 37, 42, 44, 51, 53, 63, 69, 78, 104, 109, 122, 125, 134, 143, 152, 158, 166, 173, 186, 198, 218, 221, 310, 312, 324, 325, 336, 338, 447, 448, 500, 505, 548, 549, 558, 560, 572, 572, 593, 594, 649, 650, 740, 743, 749, 751, 1062, 1065, 1120, 1123, 1257, 1264, 1271, 1279, 1281, 1292, 1308, 1332], "q = (0, 0, 1/2)": [18, 26, 37, 38, 42, 45, 57, 70, 73, 82, 89, 90, 113, 117, 134, 135, 149, 166, 172, 181, 193, 197, 226, 234, 312, 314, 325, 329, 336, 337, 448, 449, 503, 505, 549, 550, 556, 557, 561, 571, 588, 590, 650, 651, 743, 745, 750, 750, 1064, 1065, 1121, 1127, 1252, 1255, 1263, 1268, 1269, 1273, 1340, 1342], "q = (1/2, 1/2, 0)": [22, 32, 43, 44, 47, 50, 55, 61, 66, 78, 102, 111, 117, 122, 131, 146, 150, 154, 175, 175, 193, 200, 214, 224, 311, 311, 323, 325, 335, 337, 448, 449, 500, 505, 548, 549, 557, 558, 561, 564, 593, 596, 649, 651, 740, 741, 747, 748, 1062, 1064, 1121, 1122, 1259, 1260, 1267, 1270, 1281, 1295, 1305, 1347], "q = (0, 1/2, 0)": [22, 32, 39, 41, 43, 53, 63, 66, 75, 81, 92, 94, 112, 117, 133, 133, 151, 163, 169, 186, 189, 193, 219, 222, 312, 313, 324, 329, 338, 339, 448, 449, 501, 504, 548, 550, 555, 557, 574, 588, 589, 604, 650, 651, 737, 745, 753, 809, 1065, 1073, 1119, 1127, 1251, 1253, 1260, 1265, 1269, 1279, 1318, 1329], "q = (1/2, 0, 0)": [24, 35, 38, 48, 55, 59, 63, 72, 83, 86, 89, 95, 107, 122, 132, 135, 154, 165, 175, 175, 184, 191, 218, 225, 311, 312, 323, 325, 337, 337, 447, 448, 501, 504, 548, 550, 557, 559, 568, 579, 593, 595, 649, 650, 740, 741, 747, 756, 1063, 1064, 1121, 1122, 1257, 1260, 1276, 1277, 1284, 1288, 1318, 1325], "q = (1/2, 1/2, 1/2)": [29, 34, 47, 48, 49, 57, 64, 76, 82, 88, 91, 91, 106, 117, 130, 135, 151, 166, 174, 186, 188, 189, 219, 219, 310, 311, 324, 324, 335, 336, 448, 449, 501, 505, 548, 549, 557, 557, 559, 567, 594, 596, 649, 651, 740, 741, 747, 749, 1063, 1064, 1121, 1123, 1258, 1264, 1265, 1270, 1278, 1287, 1329, 1332]}, "dispersion_cm-1": {"(ζ, 0, 0)": {"ζ = 0": [0, 0, 0, 31, 35, 45, 50, 63, 65, 69, 99, 105, 120, 132, 135, 149, 157, 161, 168, 170, 196, 200, 216, 233, 312, 313, 325, 327, 337, 338, 448, 449, 501, 505, 549, 550, 556, 557, 561, 582, 589, 596, 650, 651, 739, 741, 751, 770, 1065, 1066, 1118, 1127, 1252, 1254, 1263, 1265, 1266, 1285, 1326, 1343], "ζ = 1/4*": [16, 19, 23, 39, 44, 52, 57, 62, 69, 81, 94, 106, 122, 123, 135, 139, 156, 160, 171, 175, 186, 196, 218, 227, 311, 312, 324, 327, 336, 340, 448, 448, 501, 504, 549, 551, 554, 557, 567, 582, 592, 595, 648, 651, 740, 742, 747, 763, 1063, 1066, 1119, 1125, 1255, 1257, 1269, 1272, 1277, 1284, 1326, 1330], "ζ = 1/2": [24, 35, 38, 48, 55, 59, 63, 72, 83, 86, 89, 95, 107, 122, 132, 135, 154, 165, 175, 175, 184, 191, 218, 225, 311, 312, 323, 325, 337, 337, 447, 448, 501, 504, 548, 550, 557, 559, 568, 579, 593, 595, 649, 650, 740, 741, 747, 756, 1063, 1064, 1121, 1122, 1257, 1260, 1276, 1277, 1284, 1288, 1318, 1325]}, "(0, ζ, 0)": {"ζ = 0": [0, 0, 0, 31, 35, 45, 51, 65, 65, 72, 99, 105, 120, 132, 135, 143, 157, 159, 168, 172, 187, 208, 216, 224, 313, 313, 325, 327, 337, 341, 448, 449, 500, 505, 549, 550, 556, 557, 561, 587, 589, 606, 650, 651, 739, 741, 751, 809, 1065, 1073, 1118, 1127, 1252, 1254, 1263, 1265, 1267, 1270, 1310, 1343], "ζ = 1/4*": [18, 22, 28, 40, 42, 49, 53, 64, 69, 73, 93, 107, 113, 131, 133, 136, 148, 167, 167, 177, 187, 202, 217, 223, 312, 313, 325, 328, 337, 340, 448, 449, 501, 504, 548, 550, 555, 557, 568, 588, 589, 605, 650, 651, 736, 745, 752, 809, 1065, 1073, 1118, 1127, 1252, 1253, 1262, 1264, 1268, 1275, 1312, 1337], "ζ = 1/2": [22, 32, 39, 41, 43, 53, 63, 66, 75, 81, 92, 94, 112, 117, 133, 133, 151, 163, 169, 186, 189, 193, 219, 222, 312, 313, 324, 329, 338, 339, 448, 449, 501, 504, 548, 550, 555, 557, 574, 588, 589, 604, 650, 651, 737, 745, 753, 809, 1065, 1073, 1119, 1127, 1251, 1253, 1260, 1265, 1269, 1279, 1318, 1329]}, "(0, 0, ζ)": {"ζ = 0": [0, 0, 0, 33, 35, 45, 51, 62, 65, 73, 99, 105, 120, 132, 135, 142, 154, 157, 168, 175, 190, 207, 216, 239, 313, 313, 327, 327, 336, 337, 448, 449, 503, 505, 549, 550, 556, 557, 561, 570, 589, 589, 650, 651, 741, 743, 751, 755, 1064, 1065, 1121, 1127, 1252, 1254, 1263, 1265, 1268, 1276, 1340, 1343], "ζ = 1/4*": [10, 26, 30, 34, 36, 45, 53, 64, 68, 73, 94, 107, 117, 121, 134, 139, 150, 163, 170, 182, 186, 204, 221, 237, 312, 314, 326, 328, 336, 337, 448, 449, 503, 505, 549, 550, 556, 557, 561, 571, 588, 590, 650, 651, 742, 743, 750, 753, 1064, 1065, 1121, 1127, 1252, 1255, 1263, 1267, 1268, 1274, 1340, 1342], "ζ = 1/2": [18, 26, 37, 38, 42, 45, 57, 70, 73, 82, 89, 90, 113, 117, 134, 135, 149, 166, 172, 181, 193, 197, 226, 234, 312, 314, 325, 329, 336, 337, 448, 449, 503, 505, 549, 550, 556, 557, 561, 571, 588, 590, 650, 651, 743, 745, 750, 750, 1064, 1065, 1121, 1127, 1252, 1255, 1263, 1268, 1269, 1273, 1340, 1342]}}, "density_of_states": {"bin_width_cm-1": 100, "percent_of_modes": [18, 18, 4, 10, 3, 16, 3, 7, 0, 0, 3, 3, 10, 3]}, "mean_frequency_cm-1": 500, "mean_frequency_by_element_cm-1": {"Sr": 130, "S": 673, "O": 504}, "debye_temperature_of_the_mean_frequency_K": 960, "widest_gap_cm-1": 249, "branch_groups": [{"branches": 24, "range_cm-1": [0, 252], "kinetic_energy_percent": {"O": 62, "Sr": 25, "S": 14}}, {"branches": 2, "range_cm-1": [310, 314], "kinetic_energy_percent": {"O": 90}}, {"branches": 4, "range_cm-1": [323, 340], "kinetic_energy_percent": {"O": 86, "S": 13}}, {"branches": 2, "range_cm-1": [447, 449], "kinetic_energy_percent": {"O": 99}}, {"branches": 2, "range_cm-1": [500, 505], "kinetic_energy_percent": {"O": 91}}, {"branches": 8, "range_cm-1": [547, 608], "kinetic_energy_percent": {"O": 72, "S": 27}}, {"branches": 2, "range_cm-1": [648, 652], "kinetic_energy_percent": {"O": 72, "S": 28}}, {"branches": 4, "range_cm-1": [735, 813], "kinetic_energy_percent": {"O": 71, "S": 28}}, {"branches": 2, "range_cm-1": [1062, 1075], "kinetic_energy_percent": {"O": 96}}, {"branches": 2, "range_cm-1": [1118, 1127], "kinetic_energy_percent": {"O": 85, "S": 15}}, {"branches": 8, "range_cm-1": [1251, 1348], "kinetic_energy_percent": {"O": 55, "S": 45}}], "zero_point_energy_meV_per_atom": 93.0, "vibrational_free_energy_meV_per_atom": {"50 K": 92, "100 K": 89, "200 K": 76, "298 K": 56, "600 K": -35, "1000 K": -206}, "vibrational_entropy_J_per_K_mol_atoms": {"50 K": 4.1, "100 K": 8.8, "200 K": 16.2, "298 K": 22.0, "600 K": 35.1, "1000 K": 46.5}, "isochoric_heat_capacity_J_per_K_mol_atoms": {"50 K": 5.0, "100 K": 8.5, "200 K": 13.0, "298 K": 16.2, "600 K": 21.1, "1000 K": 23.3}, "isochoric_specific_heat_at_298_K_J_per_g_K": 0.612, "mean_on_site_force_constant_N_per_m": {"Sr": 118, "S": 1273, "O": 389}, "rms_displacement_along_one_axis_at_298_K_Å": null, "rms_displacement_along_one_axis_at_0_K_Å": null, "rms_displacement_by_axis_at_298_K_Å": null}, "ground_state": {"method": "r²SCAN", "program": "dft", "energy_above_hull_meV_per_atom": 16, "magnetic_order": "none"}, "notes_on_the_results": {"notes": ["No mode is imaginary at the wavevectors that were calculated. Between them the interpolation dips to 23i cm⁻¹ in a few modes, which is probably its own error. Calculated directly at q = (1/4, 1/4, 0), where it gave 23i, the lowest mode is 27 cm⁻¹. At its other dips, calculated directly, the lowest mode is 21 cm⁻¹ at q = (1/5, −1/5, 2/5), 23 cm⁻¹ at q = (−1/5, 2/5, 1/5) and 10 cm⁻¹ at q = (1/8, 0, 0).", "The mode of 11 cm⁻¹ at q = (0, 1/2, 1/2) is within the calculation's noise of zero, and so might be imaginary.", "The zone's boundary is listed only where a wave doubles the cell. The softest mode there has 42% of its kinetic energy on O, 40% on Sr and 18% on S. O moves furthest.", "The displacements are unsettled and may be far off, and the sums at 50 to 200 K are less sure than the rest, since they rest on the longest waves, which the interpolation makes too soft.", "The dispersion's lines are in the reciprocal axes of the conventional cell, and run from Γ up to the wave that doubles the primitive cell. A point with * is interpolated, which is least sure for the lowest branches, and can make a real mode imaginary. At ζ = 0 the longitudinal modes have their shift for that direction. Here the interpolation may well make the lowest modes too soft."]}, "run_times": {"this_property": ["r²SCAN single point, 69 runs (20 atoms): from 16 s (30 k-points) to 35 s (32 k-points) on 4 vCPUs (AMD EPYC), summing to 30 min.", "r²SCAN single point, 341 runs: from 9 s (20 atoms, 40 k-points) to 4.4 min (160 atoms, 9 k-points) on 16 vCPUs, summing to 4.0 h.", "r²SCAN DFPT permittivity and Born charges with their ground state (20 atoms, 24 k-points, further k-points of its own for the field's response): 16 s on 16 vCPUs (AMD EPYC).", "phonopy, phonon spectrum and thermal properties from given force constants (20 atoms): 8 s on 4 vCPUs (AMD EPYC).", "phonopy, phonon density of states from given force constants (20 atoms): 3 s on 4 vCPUs (AMD EPYC).", "phonopy, phonon dispersion from given force constants (20 atoms): 1 s on 4 vCPUs (AMD EPYC).", "Together these used 67 vCPU-hours."]}}